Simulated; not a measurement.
{"series": "On Co(0001) with an adatom, one Co atom takes one hfac after another", "what_changes": "their number", "about": "These values are gathered from the members' own records, and the series may have further members that aren't given here. A pair of members is compared in the methods that have both. The methods disagree on it if two put it in opposite orders, each by more than any stated margin, and it's otherwise too close to tell if one is within that margin. Signs are counted likewise. A percentage is null where the mean size is within the margin. Agreement between methods doesn't show that they're right.", "quantities": [{"quantity": "the energy to take up the last ligand from its acid, in eV", "methods_and_checks": ["A model of a step in thermal atomic layer etching. Materials and reagents are varied systematically, so this pair needn't be a known or workable etch. Each value is the energy of its equation's right side less the left, so a large positive one is a very unfavourable step. What isn't in square brackets is a gas. Each gas is the one written molecule, though some would condense or form dimers, as those of Al and Ga do strongly. Plane-wave PAW DFT, with no zero-point terms. Learned potentials proposed the structures, r²SCAN+rVV10 converged them, and any other method is a single point on those. RPBE has no dispersion term, so can put a state that dispersion binds, as it does a large adsorbed molecule, far too high. This sort of step hasn't been checked against measurements on surfaces."], "members": [{"member": "1", "note": "[surface] + Hhfac → [Co with 1 hfac] + 0.5 H₂. A ligand's carbon atoms bond to the terrace. The surface has reduced one hfac or more, by their Bader charges. hfac is hexafluoroacetylacetonate. By a learned potential, the surface with 1 hfac on its Co atom is metastable by about 0.5 eV.", "r²SCAN+rVV10": -2.34, "rev-vdW-DF2": -1.4, "RPBE": 0.75}, {"member": "2", "note": "[Co with 1 hfac] + Hhfac → [Co with 2 hfac] + 0.5 H₂. A ligand's carbon atoms bond to the terrace. The surface has reduced one hfac or more, by their Bader charges. hfac is hexafluoroacetylacetonate. By a learned potential, the surface with 1 hfac on its Co atom is metastable by about 0.5 eV. Its own record lists a doubt.", "r²SCAN+rVV10": -2.72, "rev-vdW-DF2": -2.0, "RPBE": 0.53}], "agreement": {"margin": 0.03, "rev-vdW-DF2 against r²SCAN+rVV10": {"on_each_member's_sign": {"agree": 2, "disagree": 0}, "on_each_pair's_order": {"agree": 1, "disagree": 0}, "mean_difference": 0.83, "mean_absolute_difference_as_percent_of_the_mean_size": 32.8, "mean_absolute_difference_in_changes_between_members_as_percent_of_their_mean_size": 57.9}, "RPBE against r²SCAN+rVV10": {"on_each_member's_sign": {"agree": 0, "disagree": 2}, "on_each_pair's_order": {"agree": 1, "disagree": 0}, "mean_difference": 3.17, "mean_absolute_difference_as_percent_of_the_mean_size": 125.3, "mean_absolute_difference_in_changes_between_members_as_percent_of_their_mean_size": 42.1}}}, {"quantity": "the energy for the atom to leave with its ligands, in eV", "methods_and_checks": ["A model of a step in thermal atomic layer etching. Materials and reagents are varied systematically, so this pair needn't be a known or workable etch. Each value is the energy of its equation's right side less the left, so a large positive one is a very unfavourable step. What isn't in square brackets is a gas. Each gas is the one written molecule, though some would condense or form dimers, as those of Al and Ga do strongly. Plane-wave PAW DFT, with no zero-point terms. Learned potentials proposed the structures, r²SCAN+rVV10 converged them, and any other method is a single point on those. RPBE has no dispersion term, so can put a state that dispersion binds, as it does a large adsorbed molecule, far too high. This sort of step hasn't been checked against measurements on surfaces."], "members": [{"member": "1", "note": "[Co with 1 hfac] → [flat surface] + Co(hfac). A ligand's carbon atoms bond to the terrace. The surface has reduced one hfac or more, by their Bader charges. By a learned potential, the surface with 1 hfac on its Co atom is metastable by about 0.5 eV.", "r²SCAN+rVV10": 4.05, "rev-vdW-DF2": 3.18, "RPBE": 0.79}, {"member": "2", "note": "[Co with 2 hfac] → [flat surface] + Co(hfac)₂. A ligand's carbon atoms bond to the terrace. The surface has reduced one hfac or more, by their Bader charges. In r²SCAN+rVV10 another spin of Co(hfac)₂ lies within 0.3 eV, which the other methods didn't calculate and may prefer. Its own record lists a doubt.", "r²SCAN+rVV10": 4.26, "rev-vdW-DF2": 3.21, "RPBE": -1.51}], "agreement": {"margin": 0.03, "all methods but RPBE": {"on_each_member's_sign": {"agree": 2, "disagree": 0}, "on_each_pair's_order": {"agree": 0, "disagree": 0, "too_close_to_tell": 1}}, "all methods": {"on_each_member's_sign": {"agree": 1, "disagree": 1}, "on_each_pair's_order": {"agree": 0, "disagree": 1}}, "rev-vdW-DF2 against r²SCAN+rVV10": {"on_each_member's_sign": {"agree": 2, "disagree": 0}, "on_each_pair's_order": {"agree": 0, "disagree": 0, "too_close_to_tell": 1}, "mean_difference": -0.96, "mean_absolute_difference_as_percent_of_the_mean_size": 23.1, "mean_absolute_difference_in_changes_between_members_as_percent_of_their_mean_size": 85.7}, "RPBE against r²SCAN+rVV10": {"on_each_member's_sign": {"agree": 1, "disagree": 1}, "on_each_pair's_order": {"agree": 0, "disagree": 1}, "mean_difference": -4.51, "mean_absolute_difference_as_percent_of_the_mean_size": 108.7, "mean_absolute_difference_in_changes_between_members_as_percent_of_their_mean_size": 1195.2}}}, {"quantity": "the energy of the whole removal from this site, in eV", "methods_and_checks": ["A model of a step in thermal atomic layer etching. Materials and reagents are varied systematically, so this pair needn't be a known or workable etch. Each value is the energy of its equation's right side less the left, so a large positive one is a very unfavourable step. What isn't in square brackets is a gas. Each gas is the one written molecule, though some would condense or form dimers, as those of Al and Ga do strongly. Plane-wave PAW DFT, with no zero-point terms. Learned potentials proposed the structures, r²SCAN+rVV10 converged them, and any other method is a single point on those. RPBE has no dispersion term, so can put a state that dispersion binds, as it does a large adsorbed molecule, far too high. This sort of step hasn't been checked against measurements on surfaces."], "members": [{"member": "1", "note": "[surface] + Hhfac → [flat surface] + Co(hfac) + 0.5 H₂.", "r²SCAN+rVV10": 1.71, "rev-vdW-DF2": 1.79, "RPBE": 1.54}, {"member": "2", "note": "[surface] + 2 Hhfac → [flat surface] + Co(hfac)₂ + H₂. In r²SCAN+rVV10 another spin of Co(hfac)₂ lies within 0.3 eV, which the other methods didn't calculate and may prefer. Its own record lists a doubt.", "r²SCAN+rVV10": -0.79, "rev-vdW-DF2": -0.19, "RPBE": -0.23}], "agreement": {"margin": 0.03, "all methods but RPBE": {"on_each_member's_sign": {"agree": 2, "disagree": 0}, "on_each_pair's_order": {"agree": 1, "disagree": 0}}, "all methods": {"on_each_member's_sign": {"agree": 2, "disagree": 0}, "on_each_pair's_order": {"agree": 1, "disagree": 0}}, "rev-vdW-DF2 against r²SCAN+rVV10": {"on_each_member's_sign": {"agree": 2, "disagree": 0}, "on_each_pair's_order": {"agree": 1, "disagree": 0}, "mean_difference": 0.34, "mean_absolute_difference_as_percent_of_the_mean_size": 27.2, "mean_absolute_difference_in_changes_between_members_as_percent_of_their_mean_size": 20.8}, "RPBE against r²SCAN+rVV10": {"on_each_member's_sign": {"agree": 2, "disagree": 0}, "on_each_pair's_order": {"agree": 1, "disagree": 0}, "mean_difference": 0.195, "mean_absolute_difference_as_percent_of_the_mean_size": 29.2, "mean_absolute_difference_in_changes_between_members_as_percent_of_their_mean_size": 29.2}}}, {"quantity": "the energy of the whole removal from the bulk crystal, in eV", "methods_and_checks": ["A model of a step in thermal atomic layer etching. Materials and reagents are varied systematically, so this pair needn't be a known or workable etch. Each value is the energy of its equation's right side less the left, so a large positive one is a very unfavourable step. What isn't in square brackets is a gas. Each gas is the one written molecule, though some would condense or form dimers, as those of Al and Ga do strongly. Plane-wave PAW DFT, with no zero-point terms. Learned potentials proposed the structures, r²SCAN+rVV10 converged them, and any other method is a single point on those. RPBE has no dispersion term, so can put a state that dispersion binds, as it does a large adsorbed molecule, far too high. This sort of step hasn't been checked against measurements on surfaces."], "members": [{"member": "1", "note": "[Co's share of the crystal] + Hhfac → Co(hfac) + 0.5 H₂.", "r²SCAN+rVV10": 2.56, "rev-vdW-DF2": 2.86, "RPBE": 2.39}, {"member": "2", "note": "[Co's share of the crystal] + 2 Hhfac → Co(hfac)₂ + H₂. In r²SCAN+rVV10 another spin of Co(hfac)₂ lies within 0.3 eV, which the other methods didn't calculate and may prefer. Its own record lists a doubt.", "r²SCAN+rVV10": 0.06, "rev-vdW-DF2": 0.89, "RPBE": 0.62}], "agreement": {"margin": 0.03, "all methods but RPBE": {"on_each_member's_sign": {"agree": 2, "disagree": 0}, "on_each_pair's_order": {"agree": 1, "disagree": 0}}, "all methods": {"on_each_member's_sign": {"agree": 2, "disagree": 0}, "on_each_pair's_order": {"agree": 1, "disagree": 0}}, "rev-vdW-DF2 against r²SCAN+rVV10": {"on_each_member's_sign": {"agree": 2, "disagree": 0}, "on_each_pair's_order": {"agree": 1, "disagree": 0}, "mean_difference": 0.565, "mean_absolute_difference_as_percent_of_the_mean_size": 43.1, "mean_absolute_difference_in_changes_between_members_as_percent_of_their_mean_size": 21.2}, "RPBE against r²SCAN+rVV10": {"on_each_member's_sign": {"agree": 2, "disagree": 0}, "on_each_pair's_order": {"agree": 1, "disagree": 0}, "mean_difference": 0.195, "mean_absolute_difference_as_percent_of_the_mean_size": 27.9, "mean_absolute_difference_in_changes_between_members_as_percent_of_their_mean_size": 29.2}}}]}